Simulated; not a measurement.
{"material": "C2/m Ga₄GeO₈(001) on F-43m AlSb(110)", "family": "junctions of semiconductors and insulators", "design": {"substrate": "AlSb", "film": "Ga4GeO8", "fit": 1}, "method": "One abrupt interface between two stoichiometric slabs in vacuum, at 0 K, with the film strained to the substrate. Indices are on the axes of each space group's standard setting. Each crystal was relaxed beforehand in r²SCAN+rVV10 in VASP. The learned potential PET-MAD ranked its faces and endings, and with D3 chose the arrangement, and but for magnetic metals and some other magnets set the film's thinning and inner displacements and each slab's far face, which DFT holds as they are. r²SCAN+rVV10 in our DFT code (PAW, 480 eV, dipole correction) relaxed up to 6 Å on each side of the interface, and the same atoms of each slab alone, for up to three pairs of endings. The values are those of the pair with the highest work of separation less the cost of its two cuts, which is the potential's less what the bare slabs gain in DFT. Band edges are those of the unstrained bulk crystals in HSE06, plus any spin–orbit shift from r²SCAN in VASP, lined up by the atoms' potentials in each slab's middle, and followed to the interface along any field there.", "check_against_measurements": {"summary": "The valence offsets were compared with published measurements on 103 pairs, whatever face was measured, and the conduction offsets on 40, many of them derived from measured gaps. They were 0.91 and 0.93 eV off (root mean square). Half of the valence offsets were within 0.38 eV, but 19 missed by over 1 eV, and the worst by 3.9 eV. Sorted afterwards, those with a face that is said to be made neutral by a partly filled plane, or with a warning of a field, did no better than predicting no change, and those with a gap of over 6 eV were about 1.2 eV off. The work and the dipole are unchecked. About a fifth of the library was added after this comparison: most of its magnets, ordered alloys and semimetals, every crystal of over 24 atoms, and those with Pr, Nd or a noble gas.", "properties": {"valence offset": {"bar": "missed, with a mean error in a change of 0.92 eV, against a bar of 0.35 and 1.76 for predicting no change", "least_change_taken_as_resolved": "0.95 eV"}, "conduction offset": {"bar": "missed, with a mean error in a change of 0.70 eV, against a bar of 0.35 and 1.42 for predicting no change", "least_change_taken_as_resolved": "0.95 eV"}}}, "known_limit": "Our DFT code often warns that a k-mesh, which is shifted off Γ, lacks the crystal's symmetry. For 107 bulk crystals with that warning, the HSE06 gaps were within 0.1 eV of VASP's. Its effect on the slabs is untested.", "warnings": ["Nothing tests how far the two crystals would react in time, or whether this interface could be grown. Other faces, endings or oxygen contents can give very different values."], "caution": "Some of these results are doubtful; see the notes after them.", "substrate": {"formula": "AlSb", "space_group": "F-43m", "lattice_lengths_A": [6.165, 6.165, 6.165], "face": "(110)", "cells_in_the_ending": 1, "outer_planes_before_relaxing": "AlSb, AlSb at 2.2 Å", "on_the_relaxed_bare_face": "each element's outermost atom lies at a depth of 0.0 Å for Sb and 0.8 Å for Al", "hse06_gap_eV": 1.55, "r2scan_rvv10_gap_without_spin_orbit_coupling_eV": 1.45, "spin_orbit_coupling_included": true, "bare_ionisation_energy_eV": 5.07, "bare_electron_affinity_eV": 3.51}, "film": {"formula": "Ga4GeO8", "space_group": "C2/m", "lattice_lengths_A": [12.183, 3.007, 9.402], "face": "(001)", "cells_in_the_ending": 1, "outer_planes_before_relaxing": "O, Ga at 0.8 Å, GaO at 1.3 Å, O at 1.9 Å", "on_the_relaxed_bare_face": "each element's outermost atom lies at a depth of 0.0 Å for O, 0.9 Å for Ga and 3.5 Å for Ge", "note": "The lattice lengths are the unstrained crystal's, and the bare levels the strained film's.", "hse06_gap_eV": 4.25, "r2scan_rvv10_gap_without_spin_orbit_coupling_eV": 3.02, "spin_orbit_coupling_included": true, "bare_ionisation_energy_eV": 9.07, "bare_electron_affinity_eV": 4.82}, "fit": "3 cells of Ga₄GeO₈(001) on 2 of AlSb(110), with [1-30] along [1-1-2], in 53.8 Å² and 161 atoms; the film is strained by +1.2% and −3.4% in the plane and +0.8% along its normal", "values": {"valence_offset_eV": -3.31, "conduction_offset_eV": -0.61, "work_of_separation_J_per_m2": 1.97, "shortest_distance_across_A": 1.74, "interface_dipole_eV": 0.69, "alignment": "staggered (type II), with the lower conduction edge in Ga₄GeO₈ and the higher valence edge in AlSb"}, "standard_errors": {}, "definitions": {"valence_offset_eV": "The film's valence edge less the substrate's.", "conduction_offset_eV": "The film's conduction edge less the substrate's.", "work_of_separation_J_per_m2": "The energy to part the interface into two relaxed slabs, with the film still strained.", "shortest_distance_across_A": "The shortest distance between an atom of the substrate and one of the film.", "interface_dipole_eV": "How far joining raises the film's levels against the substrate's, from where a common vacuum level puts them."}, "search": ["the learned potential PET-MAD, with D3's dispersion, relaxed 32 placings, and has a work of separation of 1.95 J/m² for this one", "AlSb ends, before relaxing and in one cell of its face, in AlSb, AlSb at 2.2 Å", "Ga₄GeO₈ ends, before relaxing and in one cell of its face, in O, Ga at 0.8 Å, GaO at 1.3 Å, O at 1.9 Å"], "other_endings": [], "bonding": "shortest distance across 1.74 Å (O–Al, the film's atom first); contacts within 1.17 times their covalent radii and 0.7 Å of both atoms' shortest: O–Al 7.4 per nm² at 1.74–1.82 Å, Ga–Sb 5.6 per nm² at 2.56–2.65 Å", "structure": {"cell_A": [[4.359, 6.165, 0.0], [-4.359, 6.165, 0.0], [0.0, 0.0, 60.48]], "symbols": "Al Sb Al Sb Al Sb Al Sb Al Sb Al Sb Al Sb Al Sb Al Sb Al Sb Al Sb Al Sb Al Sb Al Sb Al Sb Al Sb Al Sb Al Sb Al Sb Al Sb Al Sb Al Sb O Ga O Ga O O Ge O O Ga O Ga O O Ga O Ga O O Ge O O Ga O Ga O O Ga O Ga O O Ge O O Ga O Ga O O Ga O Ga O O Ge O O Ga O Ga O O Ga O Ga O O Ge O O Ga O Ga O O Ga O Ga O O Ge O O Ga O Ga O O Ga O Ga O O Ge O O Ga O Ga O O Ga O Ga O O Ge O O Ga O Ga O O Ga O Ga O O Ge O O Ga O Ga O", "substrate_atoms": 44, "positions_from_the_learned_potential_A": [[-0.01, 0.49, 8.06], [-2.18, 7.9, 7.25], [-2.18, 9.22, 9.58], [0.0, 4.61, 9.72], [-0.0, 0.02, 11.88], [-2.18, 7.74, 11.83], [-2.18, 9.25, 14.04], [0.0, 4.62, 14.04], [-0.0, 0.0, 16.22], [-2.18, 7.71, 16.22], [2.18, 3.08, 18.4], [-0.0, 4.62, 18.4], [0.0, 0.0, 20.58], [-2.18, 7.71, 20.58], [2.18, 3.08, 22.76], [0.0, 4.62, 22.76], [0.0, 0.01, 24.93], [-2.19, 7.72, 24.93], [2.16, 3.19, 27.03], [-0.06, 4.59, 27.07], [-3.69, 5.53, 29.44], [-2.19, 7.71, 29.07], [-0.01, 6.65, 8.06], [2.18, 7.9, 7.25], [2.18, 9.22, 9.58], [0.0, 10.77, 9.72], [-0.0, 6.19, 11.88], [2.18, 7.74, 11.83], [2.18, 9.25, 14.04], [0.0, 10.79, 14.04], [-0.0, 6.17, 16.22], [2.18, 7.71, 16.22], [-2.18, 3.08, 18.4], [-0.0, 10.79, 18.4], [-0.0, 6.17, 20.58], [2.18, 7.71, 20.58], [2.18, 9.25, 22.76], [-0.0, 10.79, 22.76], [-0.02, 6.18, 24.93], [2.17, 7.66, 24.89], [2.17, 9.19, 27.05], [0.03, 10.75, 27.07], [-0.71, 5.53, 29.45], [2.17, 7.52, 29.07], [0.7, 5.06, 53.23], [0.7, 3.56, 52.22], [0.7, 1.62, 52.54], [3.61, 6.61, 52.32], [-0.75, 3.69, 51.12], [0.7, 5.99, 50.46], [-0.75, 4.98, 49.7], [0.7, 3.93, 49.08], [-0.75, 5.79, 48.03], [0.7, 3.04, 47.51], [-0.75, 1.97, 47.33], [0.7, 6.24, 46.89], [0.7, 4.28, 46.12], [-3.66, 6.44, 45.53], [-0.75, 4.48, 44.75], [-0.75, 2.58, 44.31], [0.7, 1.52, 44.14], [0.7, 4.93, 43.62], [-3.65, 6.84, 42.5], [0.7, 5.71, 41.95], [-0.75, 4.57, 41.4], [3.61, 6.48, 40.28], [-0.75, 3.72, 39.76], [0.7, 2.66, 39.59], [-3.66, 6.93, 39.14], [-0.75, 4.97, 38.37], [3.61, 7.12, 37.78], [0.7, 5.17, 37.0], [0.7, 3.27, 36.56], [-0.75, 2.21, 36.39], [-0.77, 5.65, 35.87], [-0.75, 1.39, 34.71], [2.15, 6.4, 34.23], [0.67, 5.26, 33.73], [-3.67, 7.12, 32.45], [0.64, 4.39, 32.13], [-0.71, 3.19, 32.05], [-0.8, 1.34, 31.34], [0.48, 5.5, 30.71], [-0.75, 11.22, 53.23], [-0.75, 9.73, 52.22], [-0.75, 7.79, 52.54], [-2.2, 6.61, 52.32], [2.16, 3.69, 51.12], [3.61, 5.99, 50.46], [2.15, 4.98, 49.7], [-0.75, 10.09, 49.08], [2.16, 5.79, 48.03], [-0.75, 9.2, 47.51], [-2.2, 8.14, 47.33], [3.61, 6.24, 46.89], [-0.75, 10.45, 46.12], [-0.75, 6.44, 45.53], [2.15, 4.48, 44.75], [-2.2, 8.75, 44.31], [-0.75, 7.69, 44.14], [-0.75, 11.1, 43.62], [-0.75, 6.84, 42.5], [3.61, 5.71, 41.95], [2.16, 4.57, 41.4], [-2.2, 6.48, 40.28], [2.16, 3.72, 39.76], [-0.75, 8.83, 39.59], [-0.75, 6.93, 39.14], [2.15, 4.97, 38.37], [-2.2, 7.12, 37.78], [3.61, 5.17, 37.0], [-0.75, 9.43, 36.56], [-2.2, 8.37, 36.39], [2.15, 5.65, 35.88], [-2.2, 7.54, 34.69], [-3.66, 6.39, 34.21], [3.64, 5.26, 33.73], [-0.74, 7.12, 32.45], [-0.69, 10.56, 32.13], [2.16, 3.43, 32.16], [-2.2, 7.84, 31.64], [3.84, 5.5, 30.71], [-2.2, 5.06, 53.23], [-2.2, 3.56, 52.22], [2.16, 7.79, 52.54], [0.7, 6.61, 52.32], [0.7, 9.86, 51.12], [-2.21, 5.99, 50.46], [0.7, 11.14, 49.7], [-2.2, 3.93, 49.08], [-3.66, 5.79, 48.03], [2.16, 9.2, 47.51], [0.7, 8.14, 47.33], [-2.2, 6.24, 46.89], [-2.21, 4.28, 46.12], [2.16, 6.44, 45.53], [0.7, 10.65, 44.75], [0.7, 8.75, 44.31], [2.16, 7.69, 44.14], [-2.21, 4.93, 43.62], [2.16, 6.84, 42.5], [-2.2, 5.71, 41.95], [0.7, 10.74, 41.4], [0.7, 6.48, 40.28], [0.7, 9.89, 39.76], [2.16, 8.83, 39.59], [2.16, 6.93, 39.14], [0.7, 11.13, 38.37], [0.7, 7.12, 37.78], [-2.21, 5.17, 37.0], [-2.2, 3.27, 36.56], [0.7, 8.37, 36.39], [-3.65, 5.65, 35.87], [0.7, 7.56, 34.71], [-0.75, 6.39, 34.21], [-2.21, 5.27, 33.57], [2.16, 6.98, 32.48], [-2.2, 4.2, 32.03], [0.67, 9.36, 32.04], [0.75, 7.5, 31.33], [-2.2, 4.87, 30.25]], "relaxed_positions_A": [[-0.01, 0.49, 8.06], [-2.18, 7.9, 7.25], [-2.18, 9.22, 9.58], [0.0, 4.61, 9.72], [-0.0, 0.02, 11.88], [-2.18, 7.74, 11.83], [-2.18, 9.25, 14.04], [0.0, 4.62, 14.04], [0.0, 0.0, 16.22], [-2.18, 7.71, 16.22], [2.18, 3.08, 18.4], [0.0, 4.62, 18.4], [0.0, 0.0, 20.58], [-2.18, 7.71, 20.58], [2.18, 3.08, 22.76], [0.0, 4.62, 22.76], [0.0, 0.02, 24.92], [-2.19, 7.72, 24.94], [2.17, 3.2, 27.03], [-0.05, 4.6, 27.06], [-3.69, 5.51, 29.43], [-2.2, 7.68, 29.05], [-0.01, 6.65, 8.06], [2.18, 7.9, 7.25], [2.18, 9.22, 9.58], [0.0, 10.77, 9.72], [-0.0, 6.19, 11.88], [2.18, 7.74, 11.83], [2.18, 9.25, 14.04], [0.0, 10.79, 14.04], [0.0, 6.17, 16.22], [2.18, 7.71, 16.22], [-2.18, 3.08, 18.4], [0.0, 10.79, 18.4], [0.0, 6.17, 20.58], [2.18, 7.71, 20.58], [2.18, 9.25, 22.76], [0.0, 10.79, 22.76], [-0.01, 6.18, 24.92], [2.17, 7.68, 24.9], [2.17, 9.21, 27.06], [0.03, 10.76, 27.05], [-0.7, 5.51, 29.43], [2.16, 7.51, 29.07], [0.71, 5.06, 53.2], [0.71, 3.57, 52.19], [0.71, 1.63, 52.51], [3.62, 6.62, 52.3], [-0.74, 3.7, 51.09], [0.71, 5.99, 50.43], [-0.75, 4.98, 49.67], [0.71, 3.93, 49.05], [-0.74, 5.79, 48.0], [0.71, 3.04, 47.48], [-0.74, 1.98, 47.31], [0.71, 6.24, 46.86], [0.71, 4.29, 46.09], [-3.65, 6.44, 45.5], [-0.75, 4.49, 44.72], [-0.74, 2.59, 44.28], [0.71, 1.53, 44.11], [0.71, 4.93, 43.59], [-3.65, 6.84, 42.47], [0.71, 5.71, 41.92], [-0.74, 4.58, 41.37], [3.62, 6.48, 40.25], [-0.74, 3.73, 39.73], [0.71, 2.67, 39.56], [-3.65, 6.93, 39.11], [-0.75, 4.97, 38.34], [3.62, 7.13, 37.75], [0.71, 5.17, 36.98], [0.71, 3.27, 36.53], [-0.74, 2.21, 36.36], [-0.76, 5.64, 35.86], [-0.74, 1.38, 34.71], [2.16, 6.39, 34.2], [0.68, 5.26, 33.73], [-3.66, 7.13, 32.46], [0.64, 4.37, 32.13], [-0.72, 3.17, 32.06], [-0.79, 1.33, 31.32], [0.46, 5.49, 30.72], [-0.74, 11.23, 53.2], [-0.74, 9.73, 52.19], [-0.74, 7.79, 52.51], [-2.2, 6.62, 52.3], [2.16, 3.7, 51.09], [3.61, 5.99, 50.43], [2.16, 4.98, 49.67], [-0.75, 10.1, 49.05], [2.16, 5.79, 48.0], [-0.74, 9.21, 47.48], [-2.2, 8.14, 47.31], [3.62, 6.24, 46.86], [-0.75, 10.45, 46.09], [-0.74, 6.44, 45.5], [2.16, 4.49, 44.72], [-2.2, 8.75, 44.28], [-0.74, 7.69, 44.11], [-0.75, 11.1, 43.59], [-0.74, 6.84, 42.47], [3.62, 5.71, 41.92], [2.16, 4.58, 41.37], [-2.2, 6.48, 40.25], [2.16, 3.73, 39.73], [-0.74, 8.83, 39.56], [-0.74, 6.93, 39.11], [2.16, 4.97, 38.34], [-2.2, 7.13, 37.75], [3.61, 5.17, 36.98], [-0.74, 9.44, 36.53], [-2.2, 8.38, 36.36], [2.16, 5.64, 35.87], [-2.2, 7.53, 34.7], [-3.65, 6.38, 34.18], [3.64, 5.26, 33.73], [-0.74, 7.13, 32.46], [-0.68, 10.53, 32.13], [2.16, 3.42, 32.17], [-2.2, 7.83, 31.6], [3.87, 5.49, 30.72], [-2.2, 5.06, 53.2], [-2.2, 3.57, 52.19], [2.16, 7.79, 52.51], [0.71, 6.62, 52.3], [0.71, 9.87, 51.09], [-2.2, 5.99, 50.43], [0.71, 11.15, 49.67], [-2.2, 3.93, 49.05], [-3.65, 5.79, 48.0], [2.16, 9.21, 47.48], [0.71, 8.14, 47.31], [-2.2, 6.24, 46.86], [-2.2, 4.29, 46.09], [2.16, 6.44, 45.5], [0.71, 10.65, 44.72], [0.71, 8.75, 44.28], [2.16, 7.69, 44.11], [-2.2, 4.93, 43.59], [2.16, 6.84, 42.47], [-2.2, 5.71, 41.92], [0.71, 10.74, 41.37], [0.71, 6.48, 40.25], [0.71, 9.89, 39.73], [2.16, 8.83, 39.56], [2.16, 6.93, 39.11], [0.71, 11.14, 38.34], [0.71, 7.13, 37.75], [-2.2, 5.17, 36.98], [-2.2, 3.27, 36.53], [0.71, 8.38, 36.36], [-3.64, 5.64, 35.86], [0.71, 7.54, 34.71], [-0.75, 6.38, 34.18], [-2.2, 5.26, 33.56], [2.16, 6.98, 32.47], [-2.2, 4.19, 32.0], [0.68, 9.34, 32.06], [0.75, 7.49, 31.32], [-2.2, 4.86, 30.24]], "largest_force_eV_per_A": 0.065}, "notes_on_the_results": {"warnings": ["The crystals have begun to react or mix, and the values include that. These atoms have lost at least half of their shortest bonds to their own crystal, and are bonded to the other: 1 Sb of AlSb (from Al to Ga) and 1 O of Ga₄GeO₈ (from Ga to Al)."]}, "run_times": ["structure search with the learned potential PET-MAD and D3 (161 atoms): 707 s on 16 vCPUs (AMD EPYC).", "r²SCAN+rVV10 potentials and edges of a bulk crystal in our DFT code, 2 runs (2 to 13 atoms): 8 to 10 s each on 16 vCPUs (AMD EPYC, Intel Xeon).", "HSE06 band edges of a bulk crystal in our DFT code, 2 runs (2 to 13 atoms): 13 to 15 s each on 16 vCPUs (AMD EPYC, Intel Xeon).", "r²SCAN+rVV10 relaxation of a slab in our DFT code, 3 runs (44 to 161 atoms): 23 to 471 s each on 16 vCPUs (Intel Xeon).", "r²SCAN+rVV10 single point of a slab in our DFT code, 3 runs (44 to 161 atoms): 36 to 387 s each on 16 vCPUs (Intel Xeon)."]}